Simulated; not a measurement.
{"formula": "Au4InP10", "space_group": "R3m", "property": "Bader charges", "method": {"name": "r²SCAN, with Bader's analysis of the density", "program": "our DFT code", "known_error": "In our tests on over 100 crystals, our DFT code's and VASP's mean charges of an element differed by 0.01 e in the median, and by about 0.3 e at most, in perchlorates, where our DFT code's match a calculation with all the electrons."}, "notes": ["Sites are numbered by element in the order of the structure's list, and are given only where an element's atoms differ by 0.05 e or more.", "A Bader charge is not an oxidation state: in a salt it's usually smaller, and in an alloy it also counts how the atoms share the space.", "Our own script averages the atoms' charges, and gives any maximum of the density on a bond between two like atoms of a non-metal or metalloid to those atoms.", "Electrons between the atoms, as in an electride, count as an atom's unless the density has a maximum there.", "The values leave out spin–orbit coupling."], "structure": {"cell": {"a": 7.376, "c": 18.516}, "sites": [["Au", "3a", 0, 0, 0], ["Au", "9b", 0.1306, 0.8694, 0.4648], ["In", "3a", 0, 0, 0.5873], ["P", "3a", 0, 0, 0.1287], ["P", "9b", 0.158, 0.842, 0.3304], ["P", "9b", 0.1702, 0.8298, 0.8338], ["P", "9b", 0.1741, 0.8259, 0.9531]], "relaxed_in": "r²SCAN", "starting_structure": "a guess, made by putting other elements into another crystal's structure, and relaxing or resizing it with learned potentials"}, "values": {"mean_charges_e": {"Au": -0.19, "In": 0.95, "P": -0.02}, "charges_of_unlike_sites_e": {"P1": 0.01, "P2": -0.13, "P3": 0.08, "P4": -0.02}, "mean_basin_volumes_Å3": {"Au": 22.8, "In": 17.9, "P": 18.2}}, "ground_state": {"method": "r²SCAN", "program": "our DFT code", "energy_above_hull_meV_per_atom": 18, "magnetic_order": "none"}, "run_times": {"this_property": ["Our DFT code, r²SCAN single point with Bader charges (15 atoms, 7×7×7 k-mesh): 14 s on 16 vCPUs (AMD EPYC)."]}}